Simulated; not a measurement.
{"subject": "Segregation of F in place of O, at charge +1, to the (101) twin boundary of HfO2 (monoclinic)", "series": ["Guests in place of O at the (101) twin boundary of HfO2 (monoclinic), in which the guest or its charge changes", "F in place of O, at charge +1, at the grain boundaries of HfO2 (monoclinic), in which the boundary changes"], "method": "Plane-wave PAW r²SCAN in our DFT code, at a cutoff of 570 eV, with no spin–orbit coupling, zero-point energy or entropy. The periodic cell has 240 sites and one guest for every 0.82 nm² of the boundary, 9.5 Å from its images. Its size is fixed, and its second boundary is 16.9 Å away. The learned potential PET-MAD proposed forms at the boundary from 74 starts, and another from 100 more. r²SCAN relaxed 15 of those forms, mostly the likeliest to be lowest, and then 3 distortions of its lowest. The perfect crystal, in a cell of 240 sites, was searched likewise. Throughout, the perfect crystal included, the guest replaces one O atom. It may prefer another sort of site, which isn't compared here. A guest beside a vacancy wasn't tried, and a large one may lie lower there. Relaxations ran to 0.015 eV/Å, looser than the program's default, on 2 k-points with a Gaussian smearing of 0.01 eV. Each energy is a single point, with a search for lower electronic states, extrapolated to no smearing. The other cells' meshes are about as dense. The other methods are such single points on r²SCAN's lowest structures, scaled to their own volume of HfO2: HSE06 (510 eV, lengths × 1), DD-PBE0 (510 eV, lengths × 1.001) and PBEsol (510 eV, lengths × 0.9974). DD-PBE0 is the dielectric-dependent hybrid, with 22.0% of exact exchange, from r²SCAN's ε∞ of the crystal. The hybrids' search is the program's lighter one, without its test of stability. The cell's charge is fixed, on a uniform background. No energy or level is corrected for its images, whose effect only partly cancels between sites, and the boundary has no space charge of its own. Levels are one-electron energies, averaged over the k-points and counted from the perfect crystal's valence edge in the same method. Up to four near the gap are listed, if they lie in it or have a fifth of their weight near the guest. Neighbours are an element's atoms up to 1.25 times as far as its nearest. A segregation energy is a form's energy less that of the guest's lowest form in the perfect crystal, so a negative one means that the boundary binds it. For that, the perfect crystal's form was copied to places in the middle of a grain of the same cell and relaxed there, and their mean is the zero. The other methods take one copy, and are corrected by how far that lies from the mean in r²SCAN. Whether the guest would dissolve or precipitate isn't tested.", "known_errors": "In our tests on 5 cases in oxides, twice the area moved the lowest segregation energy by 0.07 eV on average (12% of the mean size, and at most 0.29 eV). Harder searches on other potentials found a form over 0.05 eV lower, in the bulk or at the boundary, in none of 12 random cases.", "lab_check": "Our segregation energies in oxides have no lab check, as we found no usable measurement.", "clean_boundary": {"method": "r²SCAN", "crystal": "monoclinic", "disorientation_deg": 180.0, "energy_J_m2": 0.624, "excess_volume_A": 0.1, "roomiest_hole_radius_A": 2.08, "roomiest_hole_radius_in_the_bulk_A": 2.03, "repeat_in_coincidence_cells": 1, "found_by": "A search of 1,187 trials on interatomic potentials, ranked by the learned PET-MAD, varied the grains' slide, the boundary's number of atoms and its repeat, at the crystal's composition. r²SCAN relaxed the lowest candidates, and this is the lowest of those that ended soundly, or the simplest that ties with it."}, "gap_of_the_perfect_crystal_eV": {"r²SCAN": 4.59, "HSE06": 5.68, "DD-PBE0": 6.15, "PBEsol": 4.0}, "in_the_perfect_crystal": [{"form": "in place of O", "r²SCAN": {"site_without_the_guest": {"neighbours": "3 Hf at a mean 2.08 Å and 9 O at a mean 2.80 Å", "Voronoi_volume_A3": 13.2}, "guest_to_neighbours_A": {"Hf": [2.15, 2.18, 2.28], "O": [2.48, 2.54, 2.7, 2.75, 2.76, 2.77, 2.86, 2.94, 2.94]}, "guest_Voronoi_volume_A3": 13.4, "largest_move_of_the_host_A": 0.14, "guest_Bader_charge_e": -0.81, "levels": []}}, {"form": "in place of O", "r²SCAN": {"site_without_the_guest": {"neighbours": "4 Hf at a mean 2.20 Å and 8 O at a mean 2.75 Å", "Voronoi_volume_A3": 12.2}, "guest_to_neighbours_A": {"Hf": [2.22, 2.29, 2.31, 2.46], "O": [2.53, 2.55, 2.58, 2.63, 2.67, 2.82, 2.84, 2.9]}, "guest_Voronoi_volume_A3": 12.6, "largest_move_of_the_host_A": 0.12, "guest_Bader_charge_e": -0.83, "levels": [], "above_the_lowest_eV": 0.48}}], "in_a_grains_middle": [{"form": "in place of O", "r²SCAN": {"site_without_the_guest": {"neighbours": "3 Hf at a mean 2.08 Å and 9 O at a mean 2.80 Å", "Voronoi_volume_A3": 13.1}, "guest_to_neighbours_A": {"Hf": [2.16, 2.18, 2.28], "O": [2.48, 2.53, 2.67, 2.75, 2.76, 2.79, 2.86, 2.91, 2.98]}, "guest_Voronoi_volume_A3": 13.4, "largest_move_of_the_host_A": 0.15, "guest_Bader_charge_e": -0.81, "levels": [{"eV": 4.55, "filling": 0.0, "share_on_the_guest": 0.01, "share_within_3.2_A": 0.22}], "copies_from_their_mean_eV": [0.0, 0.0, 0.0, 0.0]}, "HSE06": {"levels": [{"eV": 5.64, "filling": 0.0, "share_on_the_guest": 0.01, "share_within_3.2_A": 0.22}]}}], "at_the_boundary": [{"form": "in place of O, 0.2 Å from the plane", "such_places_per_nm2": 4.86, "r²SCAN": {"site_without_the_guest": {"neighbours": "4 Hf at a mean 2.25 Å and 8 O at a mean 2.74 Å", "Voronoi_volume_A3": 12.8}, "guest_off_that_site_A": 0.39, "guest_to_neighbours_A": {"Hf": [2.15, 2.26, 2.36], "O": [2.39, 2.53, 2.65, 2.7, 2.73, 2.81, 2.82, 2.98]}, "guest_Voronoi_volume_A3": 13.6, "largest_move_of_the_host_A": 0.59, "guest_Bader_charge_e": -0.81, "levels": [], "segregation_energy_eV": -0.18}, "HSE06": {"levels": []}}, {"form": "in place of O, 3.7 Å from the plane", "such_places_per_nm2": 4.86, "r²SCAN": {"site_without_the_guest": {"neighbours": "3 Hf at a mean 2.09 Å and 8 O at a mean 2.77 Å", "Voronoi_volume_A3": 13.4}, "guest_to_neighbours_A": {"Hf": [2.15, 2.2, 2.32], "O": [2.43, 2.55, 2.71, 2.75, 2.81, 2.81, 2.82, 2.85]}, "guest_Voronoi_volume_A3": 13.7, "largest_move_of_the_host_A": 0.17, "guest_Bader_charge_e": -0.81, "levels": [], "segregation_energy_eV": -0.09}}, {"form": "in place of O, 3.1 Å from the plane", "such_places_per_nm2": 4.86, "r²SCAN": {"site_without_the_guest": {"neighbours": "3 Hf at a mean 2.08 Å and 9 O at a mean 2.80 Å", "Voronoi_volume_A3": 13.3}, "guest_to_neighbours_A": {"Hf": [2.18, 2.18, 2.28], "O": [2.5, 2.54, 2.61, 2.65, 2.77, 2.86, 2.89, 2.93, 3.1]}, "guest_Voronoi_volume_A3": 13.5, "largest_move_of_the_host_A": 0.14, "guest_Bader_charge_e": -0.81, "levels": [], "segregation_energy_eV": -0.07}}, {"form": "in place of O, 1.5 Å from the plane", "such_places_per_nm2": 4.86, "r²SCAN": {"site_without_the_guest": {"neighbours": "3 Hf at a mean 2.06 Å and 7 O at a mean 2.67 Å", "Voronoi_volume_A3": 12.5}, "guest_to_neighbours_A": {"Hf": [2.15, 2.19, 2.21], "O": [2.44, 2.47, 2.52, 2.52, 2.64, 2.73, 3.04]}, "guest_Voronoi_volume_A3": 12.7, "largest_move_of_the_host_A": 0.13, "guest_Bader_charge_e": -0.8, "levels": [{"eV": 4.56, "filling": 0.0, "share_on_the_guest": 0.01, "share_within_3.2_A": 0.22}], "segregation_energy_eV": -0.07}}, {"form": "in place of O, 0.3 Å from the plane", "such_places_per_nm2": 4.86, "r²SCAN": {"site_without_the_guest": {"neighbours": "3 Hf at a mean 2.08 Å and 9 O at a mean 2.82 Å", "Voronoi_volume_A3": 12.9}, "guest_to_neighbours_A": {"Hf": [2.16, 2.17, 2.34], "O": [2.51, 2.53, 2.54, 2.59, 2.75, 2.83, 2.88, 3.03]}, "guest_Voronoi_volume_A3": 13.1, "largest_move_of_the_host_A": 0.14, "guest_Bader_charge_e": -0.81, "levels": [], "segregation_energy_eV": -0.05}}, {"form": "in place of O, 1.9 Å from the plane (the roomiest site)", "such_places_per_nm2": 4.86, "r²SCAN": {"site_without_the_guest": {"neighbours": "3 Hf at a mean 2.08 Å and 10 O at a mean 2.89 Å", "Voronoi_volume_A3": 13.8}, "guest_to_neighbours_A": {"Hf": [2.22, 2.23, 2.24], "O": [2.53, 2.54, 2.75, 2.76, 2.81, 2.92, 2.92, 2.96, 3.16]}, "guest_Voronoi_volume_A3": 14.1, "largest_move_of_the_host_A": 0.16, "guest_Bader_charge_e": -0.81, "levels": [{"eV": 4.6, "filling": 0.0, "share_on_the_guest": 0.01, "share_within_3.2_A": 0.22}], "segregation_energy_eV": 0.22}}, {"form": "in place of O, 1.6 Å from the plane (the tightest site)", "such_places_per_nm2": 4.86, "r²SCAN": {"site_without_the_guest": {"neighbours": "4 Hf at a mean 2.15 Å and 6 O at a mean 2.56 Å", "Voronoi_volume_A3": 11.3}, "guest_to_neighbours_A": {"Hf": [2.18, 2.2, 2.26, 2.36], "O": [2.43, 2.44, 2.5, 2.53, 2.55, 2.57]}, "guest_Voronoi_volume_A3": 11.5, "largest_move_of_the_host_A": 0.11, "guest_Bader_charge_e": -0.82, "levels": [], "segregation_energy_eV": 0.58}}], "lowest_form": {"segregation_energy_eV": {"r²SCAN": -0.18, "HSE06": -0.19, "DD-PBE0": -0.19, "PBEsol": -0.15}, "agreement": "The methods agree on the sign. In r²SCAN, HSE06, DD-PBE0 and PBEsol the boundary binds the guest. They span 0.04 eV, or 21% of the largest.", "second_code": "On the same structures and the relaxations' k-points, VASP's r²SCAN differs from our DFT code's by +0.004 eV, or 2.2% of the value."}, "structure": {"about": "The lowest form at the boundary, relaxed in r²SCAN, in Å, from the guest outwards. The boundary is normal to z.", "cell": [[5.182, 7.943, 0.0], [-5.182, 7.943, 0.0], [0.0, 0.0, 33.82]], "atoms": "F 0.00 0.00 0.00; Hf 1.41 0.87 -1.37; Hf -1.35 -1.79 0.25; Hf 0.91 0.45 2.13; O -0.12 -1.42 1.93; O 2.16 1.15 0.64; O -0.12 2.40 -1.10; O -2.40 -0.61 -1.07; O -0.45 -2.19 -1.56; O -0.50 1.87 2.03; O -0.09 0.39 -2.79; O 2.68 -0.69 -1.10; Hf -1.63 2.76 0.39; O -3.03 1.25 0.65; O 2.54 -1.40 2.10; Hf -1.66 -1.22 -2.99; O -0.15 -3.63 0.56; O -2.66 -1.39 2.15; Hf 1.30 -3.06 2.04; O 2.54 2.60 -1.50; Hf -1.22 2.21 -3.10; O 2.41 -3.20 0.03; O -2.67 2.58 -1.54; Hf 0.95 -3.67 -1.42; O 0.16 -0.18 4.04; Hf -3.83 0.81 -1.27; O 2.43 0.61 -3.27; O -2.97 -2.95 0.06; Hf 3.89 -1.66 0.27; O 2.14 1.34 3.49; O -2.77 0.58 -3.27; Hf -1.24 -1.67 3.84; O -0.19 4.36 0.58; O 2.15 -2.69 -2.78; Hf 0.95 4.25 -1.38; Hf -4.20 0.34 2.12; O -2.57 3.39 2.05; O -0.17 -1.66 -4.46; O -2.97 1.25 3.51; O 2.78 3.39 1.88; Hf 3.53 -1.22 -2.99; Hf 0.94 0.16 -4.79; O -3.05 -2.67 -2.75; O 0.22 3.64 -3.29; Hf -1.65 2.78 3.76; O -0.12 -3.50 3.52; O 4.98 0.26 0.17; O -0.54 1.55 -4.99; Hf 1.35 4.82 2.03; O 0.23 -4.28 -3.33; O -0.09 -5.48 -1.18; O -0.12 4.38 3.51; Hf 1.38 0.75 5.42; O -0.14 2.36 5.20; O 2.50 -1.44 -4.96; O -2.40 -0.71 5.19; Hf 3.96 -1.71 3.83; O 2.43 -3.28 4.09; O -2.69 -1.45 -4.95; Hf -1.33 -5.65 0.51; Hf 1.39 -3.26 -4.69; O 2.80 -0.68 5.16; O -2.77 -3.32 4.03; O -2.36 3.25 -4.44; O -0.41 5.80 -1.55; O 2.82 3.26 -4.43; O -0.50 -2.33 5.72; Hf -4.24 0.17 -4.78; O -5.00 -0.22 4.05; O -0.41 -6.09 2.27; Hf -1.64 -5.13 3.75; O 2.06 1.24 -6.12; Hf -1.20 -5.71 -3.11; Hf -3.81 0.74 5.41; O 0.28 -0.51 -6.68; O 2.51 2.56 5.69; Hf 0.95 -3.73 5.53; Hf 1.38 4.67 -4.67; O -0.07 6.46 1.97; O -2.68 2.56 5.69; Hf -1.22 -1.88 -6.46; O -0.10 0.31 6.89; O -3.12 1.24 -6.12; Hf 0.95 4.19 5.53; Hf -1.65 2.62 -6.36; O -0.10 -3.71 -6.15; Hf -1.65 -1.31 7.11; O -0.10 4.23 -6.14; O -0.14 -5.56 5.19; Hf -1.21 2.13 7.21; O 2.08 -2.70 6.89; O -0.16 6.28 -4.45; O 2.42 0.51 7.38; O 2.42 -3.49 -6.64; O -2.76 0.51 7.39; O -2.76 -3.50 -6.64; O -3.10 -2.72 6.88; O -0.50 5.60 5.71; Hf 3.54 -1.30 7.10; O -0.12 -7.55 -2.78; O -0.53 -6.39 -4.99; O -0.17 2.18 -7.83; O -2.32 -0.80 -7.80; Hf 1.38 0.58 -8.05; O 0.26 3.51 7.42; O 2.86 -0.80 -7.80; Hf -1.65 -5.32 -6.36; O 0.27 -4.42 7.43; O -0.17 -1.75 8.57; O -0.55 -2.56 -8.36; Hf -3.80 0.58 -8.04; Hf 0.94 0.07 8.89; Hf -1.21 6.06 -6.46; O 2.49 2.40 -8.33; O -2.69 2.40 -8.33; Hf 0.94 -3.93 -8.14; Hf 0.94 4.01 -8.14; O -0.54 1.46 9.11; Hf -1.20 -5.81 7.21; O -2.33 3.19 8.55; Hf 1.38 -3.36 8.80; O -0.10 0.14 -9.52; O 2.50 -1.53 9.08; O 2.85 3.19 8.55; O -2.69 -1.54 9.08; O -0.17 -5.76 -7.83; Hf -4.24 0.08 8.89; O -0.55 5.39 -8.36; Hf -1.65 -1.47 -9.72; O 0.28 7.43 -6.68; Hf 1.38 4.58 8.80; Hf -1.21 1.96 -9.82; O 2.05 -2.85 -9.48; O -0.11 -7.63 6.89; O 2.42 0.35 -10.01; O -3.13 -2.85 -9.48; O -2.76 0.35 -10.01; Hf 3.53 -1.47 -9.72; O 2.06 1.14 10.23; O -0.17 6.19 8.57; O 0.26 3.35 -10.03; O -3.12 1.14 10.23; O 5.08 0.14 -9.52; O 0.26 -0.59 10.78; Hf -1.21 -1.98 10.58; Hf -1.65 2.53 10.47; O -0.10 -3.80 10.27; O 0.26 -4.59 -10.04; O -0.10 4.14 10.27; O -0.54 -6.48 9.11; Hf 3.53 2.53 10.47; O -0.18 -1.91 -11.21; Hf 0.94 -0.08 -11.51; Hf -1.21 -5.98 -9.83; O 2.42 -3.60 10.76; O -2.76 -3.60 10.76; O -2.34 3.03 -11.17; O -0.49 1.35 -11.73; O 2.84 3.03 -11.17; Hf 1.38 -3.52 -11.40; O 2.48 -1.70 -11.70; O -2.71 -1.70 -11.70; O -0.18 2.08 11.95; O -2.34 -0.93 11.93; Hf -1.21 5.96 10.57; Hf 1.38 0.47 12.16; Hf -4.24 -0.08 -11.51; O 2.84 -0.93 11.93; Hf 1.37 4.42 -11.40; O -0.18 6.03 -11.21; Hf -3.80 0.47 12.15; O -0.49 -2.60 12.48; O 2.48 2.29 12.45; Hf 0.94 3.91 12.26; O -2.70 2.29 12.45; Hf 0.94 -4.04 12.27; O 0.26 7.35 10.78; O 2.12 0.91 -12.85; O -3.06 0.91 -12.85; O -0.18 -5.86 11.95; Hf -1.64 2.37 -13.09; Hf -1.21 -2.14 -13.18; O 0.16 -0.66 -13.40; O -0.49 -6.60 -11.73; O -0.10 -3.96 -12.88; O -0.10 3.99 -12.88; O -0.49 5.34 12.47; O -0.10 0.03 13.62; Hf 3.54 2.37 -13.09; Hf -1.64 -1.59 13.84; O 2.43 -3.74 -13.38; Hf -1.21 1.84 13.93; O 2.13 -3.05 13.60; O 2.43 4.20 -13.38; O -3.05 -3.05 13.60; O 2.43 0.24 14.13; Hf 3.54 -1.59 13.84; O -2.75 0.24 14.13; Hf -1.21 5.80 -13.18; O 0.16 3.33 14.15; O 5.08 0.03 13.62; Hf 3.97 1.84 13.93; O -0.22 2.03 -14.71; Hf 1.35 0.33 -14.79; O -2.46 -1.20 -14.62; O 0.16 -4.61 14.15; O 2.72 -1.20 -14.62; O 0.16 7.29 -13.40; Hf -3.83 0.33 -14.79; O -0.44 -2.72 -15.03; O 2.40 2.16 -14.97; O -2.78 2.16 -14.96; Hf 0.96 3.78 -14.90; Hf 0.96 -4.16 -14.90; O -0.22 -1.93 15.46; Hf 0.96 -0.19 15.66; O -2.46 2.78 15.38; O -0.44 1.26 15.78; O -0.22 -5.91 -14.71; O 2.72 2.78 15.38; O -0.44 5.22 -15.03; O 2.40 -1.81 15.72; Hf 1.35 -3.63 15.55; O -2.78 -1.81 15.72; Hf 1.35 4.31 15.55; Hf -4.22 -0.19 15.66; O 0.11 -0.47 -16.23; Hf -1.56 -1.64 -16.40; O -0.22 6.01 15.46; Hf 3.62 -1.64 -16.40; Hf -1.56 2.33 -16.66; O 2.50 0.36 -16.72; O 2.50 -3.61 -16.34; O -2.68 0.36 -16.72; O -2.68 -3.61 -16.34; O -0.44 -6.69 15.78; O 0.11 3.51 -16.84; Hf 3.62 2.33 -16.66; O 0.11 -4.44 -16.84; O 0.11 7.48 -16.23"}, "run_times": ["relaxations with the learned potential PET-MAD, which propose the guest's sites, 2 runs (240 atoms): 319 to 533 s each on 16 vCPUs (AMD EPYC).", "r²SCAN relaxation in our DFT code, 28 runs (240 atoms): 189 to 750 s each on 16 vCPUs (AMD EPYC, AMD EPYC 9755, Intel Xeon, Intel Xeon 6975P-C, Intel Xeon Platinum 8259CL).", "drawing starts for a learned potential, 2 runs (240 atoms): 3 to 8 s each on 4 vCPUs (AMD EPYC, Intel Xeon).", "relaxations with a learned potential, and not DFT, 2 runs (240 atoms): 5 to 8 s each on one shared H100.", "r²SCAN single point, with a search for lower electronic states, in our DFT code, 2 runs (240 atoms): 569 to 588 s each on 32 vCPUs (AMD EPYC 9755, Intel Xeon).", "r²SCAN single point, with a search for lower electronic states, in our DFT code, 13 runs (240 atoms): 28 to 45 s each on one H100.", "r²SCAN relaxation in our DFT code, 7 runs (240 atoms): 13 to 20 s each on one H100.", "r²SCAN band edges of the perfect crystal in our DFT code (12 atoms): 4 s on 16 vCPUs (AMD EPYC).", "HSE06 stresses of the perfect crystal, for its lattice, in our DFT code (12 atoms): 42 s on 16 vCPUs (AMD EPYC).", "HSE06 single point, with a search for lower electronic states, in our DFT code, 3 runs (240 atoms): 81 to 84 s each on one H100.", "HSE06 band edges of the perfect crystal in our DFT code (12 atoms): 14 s on 16 vCPUs (AMD EPYC).", "r²SCAN electronic permittivity of the perfect crystal in our DFT code (12 atoms): 29 s on 16 vCPUs (AMD EPYC).", "DD-PBE0 stresses of the perfect crystal, for its lattice, in our DFT code (12 atoms): 34 s on 16 vCPUs (AMD EPYC).", "DD-PBE0 single point, with a search for lower electronic states, in our DFT code, 3 runs (240 atoms): 92 to 95 s each on one H100.", "DD-PBE0 band edges of the perfect crystal in our DFT code (12 atoms): 16 s on 16 vCPUs (AMD EPYC).", "PBEsol stresses of the perfect crystal, for its lattice, in our DFT code (12 atoms): 10 s on 16 vCPUs (AMD EPYC).", "PBEsol single point, with a search for lower electronic states, in our DFT code, 3 runs (240 atoms): 17 to 19 s each on one H100.", "PBEsol band edges of the perfect crystal in our DFT code (12 atoms): 4 s on 16 vCPUs (AMD EPYC)."]}